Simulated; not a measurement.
{"series": "Adsorption of the radicals CH3, NH2, OH and F on Ru(0001), with a full layer of H in fcc hollows, beyond DFT", "what_changes": "the element", "about": "These values are gathered from the members' own records, and the series may have further members that aren't given here. A pair of members is compared in the methods that have both. The methods disagree on it if two put it in opposite orders, each by more than any stated margin, and it's otherwise too close to tell if one is within that margin. Signs are counted likewise. A percentage is null where the mean size is within the margin. Agreement between methods doesn't show that they're right.", "quantities": [{"quantity": "adsorption energy, in eV", "methods_and_checks": ["Plane-wave PAW DFT, with one adsorbate in a periodic slab's cell. A learned potential proposed the poses, r²SCAN+rVV10 relaxed the best, and the other functionals took its lowest structure, which they relaxed again on metals and left as it was elsewhere, so another form may be lower in them. Each value is for the lowest structure found in which the adsorbate stays whole, counted from the clean slab and the free adsorbate, and is negative for binding. A member that reacted in every start, or in effect in its lowest structure, is missing. Reactions weren't searched for and no barrier was calculated, so a member with no remark on a lower product may be only metastable too. Members can also differ in their cell, as each one's coverage shows, and unlike surfaces in their slab's thickness and in how fully they're ended. The methods beyond DFT are single points on r²SCAN+rVV10's structures. The RPA takes the whole slab and PBEsol's orbitals, and rSE adds renormalised single excitations. A CCSD(T)-corrected value is RPA+rSE's on the slab, or failing that r²SCAN+rVV10's, plus CCSD(T)'s difference from it on a capped cluster."], "members": [{"member": "NH2", "note": "1.0 per nm²; N bonded to the surface's Ru at 2.09 Å; the search also met a lower product of a reaction, at -2.66 eV in r²SCAN+rVV10; in r²SCAN+rVV10 its class is unchecked against measurements; in RPA its class is unchecked against measurements", "RPA": -1.83, "r²SCAN+rVV10": -2.07, "rev-vdW-DF2": -2.18, "vdW-DF2": -1.7, "RPBE": -1.54}, {"member": "F", "note": "1.0 per nm²; F bonded to the surface's Ru at 1.99 Å; the search also met a lower product of a reaction, at -3.34 eV in r²SCAN+rVV10; in r²SCAN+rVV10 its class is unchecked against measurements; in RPA its class is unchecked against measurements", "RPA": -2.09, "r²SCAN+rVV10": -2.86, "rev-vdW-DF2": -3.09, "vdW-DF2": -2.89, "RPBE": -2.61}], "agreement": {"margin": 0.05, "all methods": {"on_each_member's_sign": {"agree": 2, "disagree": 0}, "on_each_pair's_order": {"agree": 1, "disagree": 0}}, "r²SCAN+rVV10 against RPA": {"on_each_member's_sign": {"agree": 2, "disagree": 0}, "on_each_pair's_order": {"agree": 1, "disagree": 0}, "mean_difference": -0.505, "mean_absolute_difference_as_percent_of_the_mean_size": 25.8, "mean_absolute_difference_in_changes_between_members_as_percent_of_their_mean_size": 203.8}, "rev-vdW-DF2 against RPA": {"on_each_member's_sign": {"agree": 2, "disagree": 0}, "on_each_pair's_order": {"agree": 1, "disagree": 0}, "mean_difference": -0.675, "mean_absolute_difference_as_percent_of_the_mean_size": 34.4, "mean_absolute_difference_in_changes_between_members_as_percent_of_their_mean_size": 250.0}, "vdW-DF2 against RPA": {"on_each_member's_sign": {"agree": 2, "disagree": 0}, "on_each_pair's_order": {"agree": 1, "disagree": 0}, "mean_difference": -0.335, "mean_absolute_difference_as_percent_of_the_mean_size": 23.7, "mean_absolute_difference_in_changes_between_members_as_percent_of_their_mean_size": 357.7}, "RPBE against RPA": {"on_each_member's_sign": {"agree": 2, "disagree": 0}, "on_each_pair's_order": {"agree": 1, "disagree": 0}, "mean_difference": -0.115, "mean_absolute_difference_as_percent_of_the_mean_size": 20.7, "mean_absolute_difference_in_changes_between_members_as_percent_of_their_mean_size": 311.5}}}]}